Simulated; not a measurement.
{"material": "P-62m Pd₂Si(10-10) on Fm-3m Li₂S(110)", "family": "metals on semiconductors and insulators", "design": {"substrate": "Li2S", "film": "Pd2Si", "fit": 1}, "method": "One abrupt interface between two stoichiometric slabs in vacuum, at 0 K, with the film strained to the substrate. Indices are on the axes of each space group's standard setting. Each crystal was relaxed beforehand in r²SCAN+rVV10 in VASP. The learned potential PET-MAD ranked its faces and endings, and with D3 chose the arrangement, and but for magnetic metals and some other magnets set the film's thinning and inner displacements and each slab's far face, which DFT holds as they are. r²SCAN+rVV10 in our DFT code (PAW, 480 eV, dipole correction) relaxed up to 6 Å on each side of the interface, and the same atoms of each slab alone, for up to three pairs of endings. The values are those of the pair with the highest work of separation less the cost of its two cuts, which is the potential's less what the bare slabs gain in DFT. Band edges are those of the unstrained bulk crystals in HSE06, plus any spin–orbit shift from r²SCAN in VASP, lined up by the atoms' potentials in each slab's middle, and followed to the interface along any field there.", "check_against_measurements": {"summary": "The barriers were compared with published measurements on 249 pairs, whatever face was measured and with a pair's two barriers related by its measured gap, and were 0.45 eV off for electrons and 0.53 for holes (root mean square), with the largest misses on wide gaps. Their differences between two substrates under one metal beat predicting none, though for electrons only narrowly without the gaps of over 5 eV, but those between two metals on one substrate didn't: they were 0.44 eV off against 0.38, though 70% of those measured at 0.2 eV or more had the right sign. The works were compared with those of 62 pairs, mostly from liquid drops on ceramics or glass and then raised by 28% (the median by which the solid metals' calculated surface energies exceed their liquids' measured surface tensions), and were 0.76 J/m² too high on average, most of all on nitrides, SiC and diamond, and their differences were worse than predicting none (1.04 against 0.54 J/m²). The dipole is unchecked. Where two metals' barriers were calculated to differ by 0.65 eV or more, the measured difference was typically a third of that, so a ranking of metals is the calculation's, and may not hold in real contacts. The 25 electron barriers that were calculated at 0.6 eV or less, with 1.5 eV or more for holes, were 0.5 eV too low on average. About a fifth of the library was added after this comparison: most of its magnets, ordered alloys and semimetals, every crystal of over 24 atoms, and those with Pr, Nd or a noble gas. Eleven electron barriers with those metals, seven of them Cr's, were then 0.77 eV off, or 0.43 without Cr on BN, which was 2.2 eV too low. Three more were stopped unfinished.", "properties": {"electron barrier": {"bar": "missed, with an error in a change of substrate of 0.63 eV, against a bar of 0.40 and 1.31 for predicting no change", "least_change_taken_as_resolved": "0.65 eV"}, "hole barrier": {"bar": "missed, with an error in a change of substrate of 0.80 eV, against a bar of 0.40 and 1.71 for predicting no change", "least_change_taken_as_resolved": "0.8 eV"}}, "failed": {"a barrier's change between two metals on one substrate": "an error of 0.44 eV, against a bar of 0.40 and 0.38 for predicting no change", "work of separation": "an error in a change of 1.04 J/m², against a bar of 0.45 and 0.54 for predicting no change"}}, "known_limit": "Against measurements of liquid metals on crystals with a gap, this method's works of separation did worse than predicting no change. They are those of ideal, clean faces, and can be many times the measured ones, above all on diamond, SiC and nitrides. Our DFT code often warns that a k-mesh, which is shifted off Γ, lacks the crystal's symmetry. For 107 bulk crystals with that warning, the HSE06 gaps were within 0.1 eV of VASP's. Its effect on the slabs is untested.", "warnings": ["Nothing tests how far the two crystals would react in time, or whether this interface could be grown. Other faces, endings or oxygen contents can give very different values."], "substrate": {"formula": "Li2S", "space_group": "Fm-3m", "lattice_lengths_A": [5.66, 5.66, 5.66], "face": "(110)", "cells_in_the_ending": 1, "outer_planes_before_relaxing": "Li₂S, Li₂S at 2.0 Å", "on_the_relaxed_bare_face": "each element's outermost atom lies at a depth of 0.0 Å for S and 0.1 Å for Li", "hse06_gap_eV": 4.32, "r2scan_rvv10_gap_without_spin_orbit_coupling_eV": 3.8, "spin_orbit_coupling_included": false, "bare_ionisation_energy_eV": 6.12, "bare_electron_affinity_eV": 1.8}, "film": {"formula": "Pd2Si", "space_group": "P-62m", "lattice_lengths_A": [6.466, 6.466, 3.492], "face": "(10-10)", "cells_in_the_ending": 1, "outer_planes_before_relaxing": "Pd, Si at 0.3 Å, Pd at 0.7 Å, Pd₂Si at 2.2 Å", "on_the_relaxed_bare_face": "each element's outermost atom lies at a depth of 0.0 Å for Pd and 0.3 Å for Si", "note": "The lattice lengths are the unstrained crystal's, and the bare levels the strained film's.", "bare_work_function_eV": 4.76}, "fit": "5 cells of Pd₂Si(10-10) on 5 of Li₂S(110), with [1-21-6] along [1-11], in 113.3 Å² and 270 atoms; the film is strained by +3.1% and −2.6% in the plane and +0.0% along its normal", "values": {"electron_barrier_eV": 1.75, "hole_barrier_eV": 2.58, "work_of_separation_J_per_m2": 0.9, "shortest_distance_across_A": 2.36, "interface_dipole_eV": 1.21}, "standard_errors": {}, "definitions": {"electron_barrier_eV": "The substrate's conduction edge less the Fermi level.", "hole_barrier_eV": "The Fermi level less the substrate's valence edge.", "work_of_separation_J_per_m2": "The energy to part the interface into two relaxed slabs, with the film still strained.", "shortest_distance_across_A": "The shortest distance between an atom of the substrate and one of the film.", "interface_dipole_eV": "How far joining raises the film's levels against the substrate's, from where a common vacuum level puts them."}, "search": ["the learned potential PET-MAD, with D3's dispersion, relaxed 30 placings of 3 pairs of endings, and has a work of separation of 1.18 J/m² for this one", "Li₂S ends, before relaxing and in one cell of its face, in Li₂S, Li₂S at 2.0 Å", "Pd₂Si ends, before relaxing and in one cell of its face, in Pd, Si at 0.3 Å, Pd at 0.7 Å, Pd₂Si at 2.2 Å"], "other_endings": ["in the same DFT with Pd₂Si ending in Pd, Si at 0.4 Å, Pd at 0.7 Å, Pd at 1.9 Å, which ranks 0.05 J/m² behind: electron barrier 1.66 eV, hole barrier 2.67 eV, dipole +1.22 eV and work of separation 0.99 J/m², with a bare work function of 4.68 eV for Pd₂Si and Pd–S nearest across (its joined cell's furthest atom, of Pd, moved 1.14 Å)", "in the same DFT with Pd₂Si ending in Pd₂Si, Pd at 1.5 Å, Si at 1.9 Å, Pd at 2.2 Å, which ranks 0.18 J/m² behind: electron barrier 1.69 eV, hole barrier 2.63 eV, dipole +1.20 eV and work of separation 0.86 J/m², with a bare work function of 4.69 eV for Pd₂Si and Si–S nearest across (its joined cell's furthest atom, of Pd, moved 0.45 Å)"], "bonding": "shortest distance across 2.36 Å (Si–S, the film's atom first); contacts within 1.17 times their covalent radii and 0.7 Å of both atoms' shortest: Si–S 0.9 per nm² at 2.36 Å, Pd–S 4.4 per nm² at 2.49–2.65 Å, Pd–Li 12.4 per nm² at 2.51–3.11 Å, Si–Li 1.8 per nm² at 2.70–2.76 Å", "structure": {"cell_A": [[-8.004, 5.66, 0.0], [-4.002, -11.32, 0.0], [0.0, 0.0, 48.0]], "symbols": "Li Li S Li Li S Li Li S Li Li S Li Li S Li Li S Li Li S Li Li S Li Li S Li Li S Li Li S Li Li S Li Li S Li Li S Li Li S Li Li S Li Li S Li Li S Li Li S Li Li S Li Li S Li Li S Li Li S Li Li S Li Li S Li Li S Li Li S Li Li S Li Li S Li Li S Li Li S Li Li S Li Li S Li Li S Li Li S Li Li S Li Li S Li Li S Li Li S Li Li S Li Li S Li Li S Li Li S Li Li S Li Li S Pd Si Pd Pd Pd Si Pd Si Pd Pd Si Pd Pd Pd Si Pd Si Pd Pd Si Pd Pd Pd Si Pd Si Pd Pd Si Pd Pd Pd Si Pd Si Pd Pd Si Pd Pd Pd Si Pd Si Pd Pd Si Pd Pd Pd Si Pd Si Pd Pd Si Pd Pd Pd Si Pd Si Pd Pd Si Pd Pd Pd Si Pd Si Pd Pd Si Pd Pd Pd Si Pd Si Pd Pd Si Pd Pd Pd Si Pd Si Pd Pd Si Pd Pd Pd Si Pd Si Pd Pd Si Pd Pd Pd Si Pd Si Pd Pd Si Pd Pd Pd Si Pd Si Pd Pd Si Pd Pd Pd Si Pd Si Pd Pd Si Pd Pd Pd Si Pd Si Pd", "substrate_atoms": 135, "positions_from_the_learned_potential_A": [[-6.0, -4.4, 7.48], [-6.0, -1.27, 7.47], [-8.0, -5.66, 7.41], [-8.0, -1.4, 9.38], [-8.0, -4.26, 9.38], [-6.0, -2.83, 9.34], [-6.0, -4.25, 11.37], [-6.0, -1.41, 11.37], [-4.0, -5.66, 11.39], [-4.0, -1.41, 13.36], [-8.0, -4.24, 13.36], [-6.0, -2.83, 13.36], [-6.0, -4.24, 15.36], [-6.0, -1.41, 15.36], [-8.0, -5.66, 15.36], [-8.0, -1.41, 17.36], [-4.0, -4.24, 17.36], [-6.0, -2.83, 17.36], [-6.0, -4.26, 19.33], [-6.01, -1.42, 19.33], [-8.0, -5.67, 19.38], [-8.0, -1.4, 21.31], [-7.99, -4.22, 21.28], [-6.02, -2.87, 21.36], [-6.07, -4.26, 23.41], [-6.07, -1.4, 23.25], [-7.95, -5.76, 23.36], [-6.0, 1.26, 7.48], [-10.0, -6.92, 7.47], [-8.0, 0.0, 7.41], [-8.0, 4.26, 9.38], [-8.0, 1.4, 9.38], [-6.0, 2.83, 9.34], [-6.0, 1.41, 11.37], [-10.0, -7.07, 11.37], [-4.0, 0.0, 11.39], [-8.0, -7.07, 13.36], [-8.0, 1.41, 13.36], [-6.0, 2.83, 13.36], [-6.0, 1.41, 15.36], [-6.0, 4.24, 15.36], [-8.0, 0.0, 15.36], [-8.0, 4.24, 17.36], [-4.0, 1.41, 17.36], [-6.0, 2.83, 17.36], [-6.01, 1.41, 19.33], [-10.0, -7.07, 19.34], [-8.0, 0.0, 19.36], [-8.0, 4.22, 21.28], [-8.0, 1.43, 21.34], [-6.01, 2.83, 21.33], [-5.98, 1.38, 23.36], [-6.11, 4.24, 23.26], [-8.0, 0.06, 23.3], [-2.0, -4.4, 7.48], [-2.0, -1.27, 7.47], [-4.0, -5.66, 7.41], [-4.0, -1.4, 9.38], [-4.0, -4.26, 9.38], [-2.0, -2.83, 9.34], [-2.0, -4.25, 11.37], [-2.0, -1.41, 11.37], [-8.0, 0.0, 11.39], [-8.0, 4.24, 13.36], [-4.0, -4.24, 13.36], [-2.0, -2.83, 13.36], [-2.0, -4.24, 15.36], [-2.0, -1.41, 15.36], [-4.0, -5.66, 15.36], [-4.0, -1.41, 17.36], [-8.0, 1.41, 17.36], [-2.0, -2.83, 17.36], [-2.0, -4.24, 19.34], [-2.0, -1.41, 19.33], [-4.0, -5.66, 19.37], [-4.02, -1.48, 21.27], [-3.99, -4.23, 21.33], [-2.0, -2.83, 21.36], [-1.95, -4.15, 23.42], [-2.0, -1.33, 23.25], [-4.01, -5.64, 23.32], [-2.0, 1.26, 7.48], [-6.0, -6.92, 7.47], [-4.0, 0.0, 7.41], [-8.0, -7.06, 9.38], [-4.0, 1.4, 9.38], [-6.0, -8.49, 9.34], [-2.0, 1.41, 11.37], [-6.0, -7.07, 11.37], [-12.0, -5.66, 11.39], [-4.0, -7.07, 13.36], [-4.0, 1.41, 13.36], [-6.0, -8.49, 13.36], [-2.0, 1.41, 15.36], [-6.0, -7.07, 15.36], [-4.0, 0.0, 15.36], [-8.0, -7.07, 17.36], [-4.0, -9.9, 17.36], [-6.0, -8.49, 17.36], [-2.01, 1.41, 19.34], [-6.0, -7.08, 19.35], [-4.01, -0.01, 19.34], [-8.0, -7.14, 21.34], [-4.03, 1.43, 21.29], [-6.0, -8.5, 21.39], [-2.04, 1.33, 23.35], [-5.91, -7.2, 23.46], [-4.03, -0.06, 23.14], [-10.0, -4.4, 7.48], [-10.0, -1.27, 7.47], [-12.0, -5.66, 7.41], [-4.0, -7.06, 9.38], [-4.0, -9.92, 9.38], [-10.0, -2.83, 9.34], [-10.01, -4.25, 11.37], [-10.0, -1.41, 11.37], [-8.0, -5.66, 11.39], [-8.0, -1.41, 13.36], [-4.0, -9.9, 13.36], [-10.01, -2.83, 13.36], [-10.01, -4.24, 15.36], [-10.01, -1.41, 15.36], [0.0, 0.0, 15.36], [-4.0, -7.07, 17.36], [-8.0, -4.24, 17.36], [-10.01, -2.83, 17.36], [-10.0, -4.25, 19.32], [-10.0, -1.4, 19.32], [-4.0, -11.31, 19.35], [-4.01, -7.09, 21.32], [-4.0, -9.86, 21.29], [-9.98, -2.8, 21.32], [-9.92, -4.25, 23.17], [-9.9, -1.35, 23.31], [-3.99, -11.28, 23.23], [-10.72, -4.97, 40.59], [-8.74, -6.33, 40.33], [-6.36, -5.95, 40.13], [-8.47, -4.55, 38.62], [-10.33, -6.63, 38.46], [-6.0, -4.11, 38.65], [-6.45, -5.96, 37.12], [-8.76, -6.4, 36.7], [-11.21, -5.02, 36.32], [-7.94, -4.45, 35.21], [-8.0, 4.39, 34.87], [-9.65, -6.52, 34.49], [-11.73, -5.12, 33.0], [-7.12, -6.06, 33.01], [-9.22, -4.67, 33.0], [-9.65, -6.52, 31.52], [-5.6, -5.8, 31.14], [-7.94, -4.45, 30.8], [-11.2, -4.99, 29.68], [-8.82, -6.32, 29.3], [-6.51, -5.86, 28.89], [-8.51, -4.54, 27.19], [-10.39, -6.55, 27.52], [-6.06, -4.12, 27.23], [-6.42, -6.07, 25.89], [-8.85, -6.26, 25.49], [-10.99, -4.92, 25.35], [-3.52, -7.23, 40.59], [-9.54, -2.94, 40.33], [-7.16, -2.55, 40.13], [-9.27, -1.15, 38.62], [-11.14, -3.24, 38.46], [-6.8, -0.72, 38.65], [-7.25, -2.56, 37.12], [-9.56, -3.01, 36.7], [-4.0, -7.29, 36.32], [-8.74, -1.05, 35.21], [-4.8, -9.2, 34.87], [-10.45, -3.13, 34.49], [-4.53, -7.39, 33.0], [-7.92, -2.67, 33.01], [-10.02, -1.27, 33.0], [-10.45, -3.12, 31.52], [-6.4, -2.41, 31.14], [-8.74, -1.05, 30.8], [-4.03, -7.28, 29.71], [-9.56, -3.05, 29.3], [-7.24, -2.64, 28.85], [-9.2, -1.23, 27.43], [-3.16, -8.85, 27.51], [-6.73, -0.78, 27.31], [-7.16, -2.55, 25.74], [-9.61, -2.93, 25.63], [-3.62, -7.15, 25.36], [-5.92, 2.96, 40.59], [-3.94, 1.59, 40.33], [-5.56, -9.34, 40.13], [-7.67, -7.95, 38.62], [-5.53, 1.29, 38.46], [-5.2, -7.51, 38.65], [-5.65, -9.35, 37.12], [-3.96, 1.52, 36.7], [-6.4, 2.9, 36.32], [-7.14, -7.84, 35.21], [-7.2, 0.99, 34.87], [-4.85, 1.4, 34.49], [-6.93, 2.8, 33.0], [-6.32, -9.46, 33.01], [-8.42, -8.07, 33.0], [-4.85, 1.4, 31.52], [-4.8, -9.2, 31.14], [-7.14, -7.84, 30.8], [-6.36, 2.91, 29.64], [-3.96, 1.5, 29.32], [-5.66, -9.38, 28.89], [-7.76, -7.92, 27.56], [-5.5, 1.21, 27.55], [-5.25, -7.46, 27.48], [-5.62, -9.21, 25.93], [-3.92, 1.7, 25.68], [-5.9, 2.97, 25.53], [-5.12, -0.44, 40.59], [-3.14, -1.81, 40.33], [-0.76, -1.42, 40.13], [-2.86, -0.02, 38.62], [-4.73, -2.1, 38.46], [-4.4, -10.9, 38.65], [-0.85, -1.43, 37.12], [-3.16, -1.87, 36.7], [-5.6, -0.49, 36.32], [-2.34, 0.08, 35.21], [-6.4, -2.41, 34.87], [-4.05, -1.99, 34.49], [-6.13, -0.59, 33.0], [-1.52, -1.54, 33.01], [-3.61, -0.14, 33.0], [-4.05, -1.99, 31.52], [-8.0, 4.38, 31.14], [-2.34, 0.08, 30.8], [-5.58, -0.55, 29.67], [-3.17, -1.86, 29.31], [-0.84, -1.4, 28.9], [-2.85, -0.06, 27.34], [-4.69, -2.21, 27.49], [-4.45, -10.89, 27.35], [-0.74, -1.51, 25.82], [-3.09, -1.92, 25.7], [-5.03, -0.45, 25.4], [-4.32, -3.84, 40.59], [-2.34, -5.2, 40.33], [-7.96, 0.84, 40.13], [-2.06, -3.42, 38.62], [-3.93, -5.5, 38.46], [-7.6, 2.68, 38.65], [-8.05, 0.84, 37.12], [-2.36, -5.27, 36.7], [-4.8, -3.89, 36.32], [-1.54, -3.32, 35.21], [-5.6, -5.8, 34.87], [-3.25, -5.39, 34.49], [-5.33, -3.99, 33.0], [-8.72, 0.73, 33.01], [-2.81, -3.54, 33.0], [-3.25, -5.39, 31.52], [-7.2, 0.99, 31.14], [-1.54, -3.31, 30.8], [-4.83, -3.87, 29.74], [-2.31, -5.29, 29.34], [-8.0, 0.8, 28.87], [-2.03, -3.41, 27.48], [-3.98, -5.45, 27.63], [-7.56, 2.66, 27.39], [-7.94, 0.83, 25.77], [-2.27, -5.28, 25.99], [-4.26, -3.95, 25.31]], "relaxed_positions_A": [[-6.0, -4.4, 7.48], [-6.0, -1.27, 7.47], [-8.0, -5.66, 7.41], [-8.0, -1.4, 9.38], [-8.0, -4.26, 9.38], [-6.0, -2.83, 9.34], [-6.0, -4.25, 11.37], [-6.0, -1.41, 11.37], [-4.0, -5.66, 11.39], [-4.0, -1.41, 13.36], [-8.0, -4.24, 13.36], [-6.0, -2.83, 13.36], [-6.0, -4.24, 15.36], [-6.0, -1.41, 15.36], [-8.0, -5.66, 15.36], [-8.0, -1.41, 17.36], [-4.0, -4.24, 17.36], [-6.0, -2.83, 17.36], [-6.0, -4.26, 19.36], [-6.02, -1.42, 19.35], [-8.0, -5.67, 19.37], [-8.0, -1.39, 21.34], [-7.99, -4.23, 21.3], [-6.03, -2.88, 21.38], [-6.09, -4.25, 23.48], [-6.09, -1.38, 23.29], [-7.96, -5.77, 23.34], [-6.0, 1.26, 7.48], [-10.0, -6.92, 7.47], [-8.0, 0.0, 7.41], [-8.0, 4.26, 9.38], [-8.0, 1.4, 9.38], [-6.0, 2.83, 9.34], [-6.0, 1.41, 11.37], [-10.0, -7.07, 11.37], [-4.0, 0.0, 11.39], [-8.0, -7.07, 13.36], [-8.0, 1.41, 13.36], [-6.0, 2.83, 13.36], [-6.0, 1.41, 15.36], [-6.0, 4.24, 15.36], [-8.0, 0.0, 15.36], [-8.0, 4.24, 17.36], [-4.0, 1.41, 17.36], [-6.0, 2.83, 17.36], [-6.01, 1.41, 19.35], [-10.01, -7.07, 19.35], [-8.01, 0.0, 19.35], [-8.0, 4.23, 21.31], [-8.0, 1.45, 21.34], [-6.01, 2.84, 21.32], [-5.98, 1.4, 23.39], [-6.11, 4.23, 23.28], [-7.99, 0.09, 23.28], [-2.0, -4.4, 7.48], [-2.0, -1.27, 7.47], [-4.0, -5.66, 7.41], [-4.0, -1.4, 9.38], [-4.0, -4.26, 9.38], [-2.0, -2.83, 9.34], [-2.0, -4.25, 11.37], [-2.0, -1.41, 11.37], [-8.0, 0.0, 11.39], [-8.0, 4.24, 13.36], [-4.0, -4.24, 13.36], [-2.0, -2.83, 13.36], [-2.0, -4.24, 15.36], [-2.0, -1.41, 15.36], [-4.0, -5.66, 15.36], [-4.0, -1.41, 17.36], [-8.0, 1.41, 17.36], [-2.0, -2.83, 17.36], [-2.0, -4.24, 19.36], [-2.0, -1.41, 19.35], [-4.0, -5.66, 19.37], [-4.04, -1.48, 21.28], [-4.0, -4.24, 21.37], [-2.01, -2.83, 21.36], [-1.93, -4.17, 23.43], [-2.04, -1.33, 23.26], [-4.01, -5.62, 23.37], [-2.0, 1.26, 7.48], [-6.0, -6.92, 7.47], [-4.0, 0.0, 7.41], [-8.0, -7.06, 9.38], [-4.0, 1.4, 9.38], [-6.0, -8.49, 9.34], [-2.0, 1.41, 11.37], [-6.0, -7.07, 11.37], [-12.0, -5.66, 11.39], [-4.0, -7.07, 13.36], [-4.0, 1.41, 13.36], [-6.0, -8.49, 13.36], [-2.0, 1.41, 15.36], [-6.0, -7.07, 15.36], [-4.0, 0.0, 15.36], [-8.0, -7.07, 17.36], [-4.0, -9.9, 17.36], [-6.0, -8.49, 17.36], [-2.0, 1.41, 19.37], [-6.0, -7.08, 19.38], [-4.01, -0.01, 19.33], [-7.99, -7.15, 21.35], [-4.03, 1.43, 21.3], [-5.99, -8.5, 21.4], [-2.06, 1.33, 23.41], [-5.92, -7.21, 23.5], [-4.06, -0.05, 23.12], [-10.0, -4.4, 7.48], [-10.0, -1.27, 7.47], [-12.0, -5.66, 7.41], [-4.0, -7.06, 9.38], [-4.0, -9.92, 9.38], [-10.0, -2.83, 9.34], [-10.01, -4.25, 11.37], [-10.0, -1.41, 11.37], [-8.0, -5.66, 11.39], [-8.0, -1.41, 13.36], [-4.0, -9.9, 13.36], [-10.01, -2.83, 13.36], [-10.01, -4.24, 15.36], [-10.01, -1.41, 15.36], [0.0, 0.0, 15.36], [-4.0, -7.07, 17.36], [-8.0, -4.24, 17.36], [-10.01, -2.83, 17.36], [-10.01, -4.25, 19.35], [-10.0, -1.4, 19.35], [-4.0, -11.31, 19.35], [-4.01, -7.08, 21.37], [-4.01, -9.88, 21.35], [-9.99, -2.81, 21.35], [-9.9, -4.25, 23.2], [-9.87, -1.35, 23.36], [-4.0, -11.33, 23.29], [-10.73, -4.97, 40.65], [-8.75, -6.34, 40.39], [-6.37, -5.95, 40.19], [-8.47, -4.55, 38.68], [-10.34, -6.63, 38.52], [-6.0, -4.11, 38.72], [-6.46, -5.96, 37.18], [-8.77, -6.4, 36.76], [-11.21, -5.02, 36.39], [-7.94, -4.45, 35.27], [-8.0, 4.38, 34.93], [-9.66, -6.52, 34.55], [-11.73, -5.12, 33.06], [-7.13, -6.07, 33.07], [-9.22, -4.67, 33.06], [-9.66, -6.52, 31.58], [-5.6, -5.81, 31.2], [-7.94, -4.45, 30.86], [-11.22, -5.0, 29.74], [-8.81, -6.34, 29.37], [-6.51, -5.86, 28.93], [-8.51, -4.54, 27.18], [-10.37, -6.54, 27.59], [-6.03, -4.11, 27.26], [-6.41, -6.11, 26.0], [-8.81, -6.27, 25.49], [-10.92, -4.91, 25.4], [-3.52, -7.23, 40.65], [-9.55, -2.94, 40.39], [-7.17, -2.55, 40.19], [-9.27, -1.16, 38.68], [-11.14, -3.24, 38.52], [-6.8, -0.72, 38.72], [-7.26, -2.56, 37.18], [-9.57, -3.01, 36.76], [-4.01, -7.29, 36.39], [-8.75, -1.05, 35.27], [-4.8, -9.2, 34.93], [-10.46, -3.13, 34.55], [-4.53, -7.39, 33.06], [-7.93, -2.67, 33.07], [-10.02, -1.28, 33.06], [-10.46, -3.13, 31.58], [-6.4, -2.41, 31.2], [-8.74, -1.05, 30.86], [-4.09, -7.29, 29.78], [-9.57, -3.05, 29.36], [-7.26, -2.66, 28.88], [-9.22, -1.22, 27.5], [-3.15, -8.85, 27.57], [-6.76, -0.76, 27.37], [-7.15, -2.51, 25.83], [-9.59, -2.91, 25.66], [-3.61, -7.16, 25.4], [-5.92, 2.95, 40.65], [-3.95, 1.59, 40.39], [-5.57, -9.35, 40.19], [-7.67, -7.95, 38.68], [-5.54, 1.29, 38.52], [-5.2, -7.51, 38.72], [-5.66, -9.35, 37.18], [-3.96, 1.52, 36.76], [-6.41, 2.9, 36.39], [-7.14, -7.85, 35.27], [-7.2, 0.99, 34.93], [-4.86, 1.4, 34.55], [-6.93, 2.8, 33.06], [-6.33, -9.46, 33.07], [-8.42, -8.07, 33.06], [-4.86, 1.4, 31.58], [-4.8, -9.2, 31.2], [-7.14, -7.84, 30.86], [-6.4, 2.91, 29.69], [-3.96, 1.46, 29.38], [-5.64, -9.41, 28.95], [-7.74, -7.97, 27.74], [-5.5, 1.21, 27.59], [-5.23, -7.49, 27.55], [-5.62, -9.2, 25.98], [-3.92, 1.78, 25.74], [-5.91, 2.99, 25.57], [-5.12, -0.44, 40.65], [-3.14, -1.81, 40.39], [-0.77, -1.42, 40.19], [-2.87, -0.02, 38.68], [-4.74, -2.11, 38.52], [-4.4, -10.91, 38.72], [-0.85, -1.43, 37.18], [-3.16, -1.88, 36.76], [-5.61, -0.5, 36.39], [-2.34, 0.08, 35.27], [-6.4, -2.41, 34.93], [-4.05, -2.0, 34.55], [-6.13, -0.6, 33.06], [-1.52, -1.54, 33.07], [-3.62, -0.14, 33.06], [-4.06, -1.99, 31.58], [-8.0, 4.38, 31.2], [-2.34, 0.08, 30.86], [-5.65, -0.55, 29.74], [-3.18, -1.86, 29.36], [-0.86, -1.42, 28.93], [-2.84, -0.05, 27.4], [-4.71, -2.15, 27.54], [-4.43, -10.89, 27.38], [-0.71, -1.5, 25.86], [-3.06, -1.89, 25.76], [-4.94, -0.41, 25.42], [-4.32, -3.84, 40.65], [-2.34, -5.2, 40.39], [-7.97, 0.84, 40.19], [-2.07, -3.42, 38.68], [-3.94, -5.5, 38.52], [-7.6, 2.68, 38.72], [-8.06, 0.83, 37.18], [-2.36, -5.27, 36.76], [-4.81, -3.89, 36.39], [-1.54, -3.32, 35.27], [-5.6, -5.8, 34.93], [-3.25, -5.39, 34.55], [-5.33, -3.99, 33.06], [-8.73, 0.73, 33.07], [-2.82, -3.54, 33.06], [-3.25, -5.39, 31.58], [-7.2, 0.99, 31.2], [-1.54, -3.32, 30.86], [-4.84, -3.86, 29.77], [-2.33, -5.29, 29.41], [-8.04, 0.82, 28.91], [-2.04, -3.41, 27.47], [-3.96, -5.48, 27.68], [-7.55, 2.67, 27.43], [-7.96, 0.85, 25.82], [-2.25, -5.32, 26.02], [-4.22, -3.93, 25.4]], "largest_force_eV_per_A": 0.037}, "run_times": ["structure search with the learned potential PET-MAD and D3 (270 atoms): 723 s on 16 vCPUs (AMD EPYC).", "r²SCAN+rVV10 potentials and edges of a bulk crystal in our DFT code (3 atoms): 6 s on 16 vCPUs (AMD EPYC).", "HSE06 band edges of a bulk crystal in our DFT code (3 atoms): 5 s on 16 vCPUs (AMD EPYC).", "r²SCAN+rVV10 relaxation of a slab in our DFT code, 7 runs (135 to 270 atoms): 46 to 1,249 s each on 16 vCPUs (AMD EPYC).", "r²SCAN+rVV10 single point of a slab in our DFT code, 3 runs (270 atoms): 410 to 720 s each on 60 vCPUs (AMD EPYC, Intel Xeon).", "r²SCAN+rVV10 single point of a slab in our DFT code, 4 runs (135 atoms): 94 to 383 s each on 16 vCPUs (AMD EPYC)."]}